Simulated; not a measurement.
{"series": "Ordered monolayers: R = undec-10-enyl; bare W(110); 4.04 molecules per nm²", "what_changes": "the head", "about": "These values are gathered from the members' own records, and the series may have further members that aren't given here. A pair of members is compared in the methods that have both. The methods disagree on it if two put it in opposite orders, each by more than any stated margin, and it's otherwise too close to tell if one is within that margin. Signs are counted likewise. A percentage is null where the mean size is within the margin. Agreement between methods doesn't show that they're right.", "quantities": [{"quantity": "the energy of the equation, per molecule, in eV", "methods_and_checks": ["Plane-wave PAW DFT in VASP 6.6.1, at 0 K with no vibrations. rev-vdW-DF2 relaxed the structures, and r²SCAN+rVV10, optB88-vdW and BEEF-vdW are single points on those. These calculations missed our marks against measured monolayers, as their changes of work function are off by 69 to 87%, mostly too negative, and their energies are unchecked. A second, harder search of 55 random layers found a packing over 0.1 eV lower for 3 of them, by up to 0.3 eV (16%). It moved their changes of work function, which depend strongly on the packing, by about 0.14 eV (12%) on average, and by up to 1.6 eV."], "members": [{"member": "R–COOH → RCOO* + ½ H₂", "note": "A carboxylate has bent over, and binds through its carbon too, with two single C–O bonds. Its dipole is unlike the upright form's.", "rev-vdW-DF2": -3.0, "r²SCAN+rVV10": -3.15, "optB88-vdW": -3.38, "BEEF-vdW": -2.44}, {"member": "R–PO(OH)₂ → RPO₃H* + ½ H₂", "rev-vdW-DF2": -3.54, "r²SCAN+rVV10": -3.76, "optB88-vdW": -3.96, "BEEF-vdW": -2.89}, {"member": "R–SH → RS* + ½ H₂", "rev-vdW-DF2": -3.22, "r²SCAN+rVV10": -3.39, "optB88-vdW": -3.47, "BEEF-vdW": -2.77}], "agreement": {"margin": 0.1, "all methods": {"on_each_member's_sign": {"agree": 3, "disagree": 0}, "on_each_pair's_order": {"agree": 2, "disagree": 0, "too_close_to_tell": 1}}, "r²SCAN+rVV10 against rev-vdW-DF2": {"on_each_member's_sign": {"agree": 3, "disagree": 0}, "on_each_pair's_order": {"agree": 3, "disagree": 0}, "mean_difference": -0.18, "mean_absolute_difference_as_percent_of_the_mean_size": 5.5, "mean_absolute_difference_in_changes_between_members_as_percent_of_their_mean_size": 13.0}, "optB88-vdW against rev-vdW-DF2": {"on_each_member's_sign": {"agree": 3, "disagree": 0}, "on_each_pair's_order": {"agree": 2, "disagree": 0, "too_close_to_tell": 1}, "mean_difference": -0.35, "mean_absolute_difference_as_percent_of_the_mean_size": 10.8, "mean_absolute_difference_in_changes_between_members_as_percent_of_their_mean_size": 31.5}, "BEEF-vdW against rev-vdW-DF2": {"on_each_member's_sign": {"agree": 3, "disagree": 0}, "on_each_pair's_order": {"agree": 3, "disagree": 0}, "mean_difference": 0.553, "mean_absolute_difference_as_percent_of_the_mean_size": 17.0, "mean_absolute_difference_in_changes_between_members_as_percent_of_their_mean_size": 37.0}}}, {"quantity": "the change of work function, in eV", "methods_and_checks": ["Plane-wave PAW DFT in VASP 6.6.1, at 0 K with no vibrations. rev-vdW-DF2 relaxed the structures, and r²SCAN+rVV10, optB88-vdW and BEEF-vdW are single points on those. These calculations missed our marks against measured monolayers, as their changes of work function are off by 69 to 87%, mostly too negative, and their energies are unchecked. A second, harder search of 55 random layers found a packing over 0.1 eV lower for 3 of them, by up to 0.3 eV (16%). It moved their changes of work function, which depend strongly on the packing, by about 0.14 eV (12%) on average, and by up to 1.6 eV."], "members": [{"member": "R–COOH → RCOO* + ½ H₂", "note": "A carboxylate has bent over, and binds through its carbon too, with two single C–O bonds. Its dipole is unlike the upright form's.", "rev-vdW-DF2": -1.32, "r²SCAN+rVV10": -1.42, "optB88-vdW": -1.26, "BEEF-vdW": -1.22}, {"member": "R–PO(OH)₂ → RPO₃H* + ½ H₂", "rev-vdW-DF2": -2.64, "r²SCAN+rVV10": -2.74, "optB88-vdW": -2.6, "BEEF-vdW": -2.53}, {"member": "R–SH → RS* + ½ H₂", "rev-vdW-DF2": -1.76, "r²SCAN+rVV10": -1.87, "optB88-vdW": -1.72, "BEEF-vdW": -1.66}], "agreement": {"margin": 0.3, "all methods": {"on_each_member's_sign": {"agree": 3, "disagree": 0}, "on_each_pair's_order": {"agree": 3, "disagree": 0}}, "r²SCAN+rVV10 against rev-vdW-DF2": {"on_each_member's_sign": {"agree": 3, "disagree": 0}, "on_each_pair's_order": {"agree": 3, "disagree": 0}, "mean_difference": -0.103, "mean_absolute_difference_as_percent_of_the_mean_size": 5.4, "mean_absolute_difference_in_changes_between_members_as_percent_of_their_mean_size": 0.8}, "optB88-vdW against rev-vdW-DF2": {"on_each_member's_sign": {"agree": 3, "disagree": 0}, "on_each_pair's_order": {"agree": 3, "disagree": 0}, "mean_difference": 0.0467, "mean_absolute_difference_as_percent_of_the_mean_size": 2.4, "mean_absolute_difference_in_changes_between_members_as_percent_of_their_mean_size": 1.5}, "BEEF-vdW against rev-vdW-DF2": {"on_each_member's_sign": {"agree": 3, "disagree": 0}, "on_each_pair's_order": {"agree": 3, "disagree": 0}, "mean_difference": 0.103, "mean_absolute_difference_as_percent_of_the_mean_size": 5.4, "mean_absolute_difference_in_changes_between_members_as_percent_of_their_mean_size": 0.8}}}]}